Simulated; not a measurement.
{"series": "Adsorption of compounds of Hf on hydroxylated monoclinic ZrO₂(-111), with 4.5 bridging OH per nm²", "what_changes": "the ligands", "about": "These values are gathered from the members' own records, and the series may have further members that aren't given here. A pair of members is compared in the methods that have both. The methods disagree on it if two put it in opposite orders, each by more than any stated margin, and it's otherwise too close to tell if one is within that margin. Signs are counted likewise. A percentage is null where the mean size is within the margin. Agreement between methods doesn't show that they're right.", "quantities": [{"quantity": "adsorption energy, in eV", "methods_and_checks": ["Plane-wave PAW DFT, with one adsorbate in a periodic slab's cell. A learned potential proposed the poses, r²SCAN+rVV10 relaxed the best, and the other functionals took its lowest structure, which they relaxed again on metals and left as it was elsewhere, so another form may be lower in them. Each value is for the lowest structure found in which the adsorbate stays whole, counted from the clean slab and the free adsorbate, and is negative for binding. A member that reacted in every start, or in effect in its lowest structure, is missing. Reactions weren't searched for and no barrier was calculated, so a member with no remark on a lower product may be only metastable too. Members can also differ in their cell, as each one's coverage shows, and unlike surfaces in their slab's thickness and in how fully they're ended."], "members": [{"member": "HfF4", "note": "0.8 per nm²; Hf bonded to the surface's O at 2.14 Å, hydrogen-bonded, with 1 Zr–O bond of the slab opened; its class is unchecked against measurements", "r²SCAN+rVV10": -3.77, "rev-vdW-DF2": -3.16, "RPBE-D3": -2.67, "HSE06-D3": -3.87, "ωB97M-V": -3.87}, {"member": "HfCl4", "note": "0.8 per nm²; Hf bonded to the surface's O at 2.10 Å, hydrogen-bonded, with 1 Zr–O bond of the slab opened; its class is unchecked against measurements", "r²SCAN+rVV10": -3.46, "rev-vdW-DF2": -2.94, "RPBE-D3": -2.65, "HSE06-D3": -3.88, "ωB97M-V": -3.7}, {"member": "HfBr4", "note": "0.8 per nm²; Hf bonded to the surface's O at 2.08 Å, hydrogen-bonded, with 1 Zr–O bond of the slab opened; its class is unchecked against measurements", "r²SCAN+rVV10": -3.41, "rev-vdW-DF2": -2.86, "RPBE-D3": -2.69, "HSE06-D3": -3.98, "ωB97M-V": -3.68}, {"member": "HfI4", "note": "0.8 per nm²; Hf bonded to the surface's O at 2.06 Å, hydrogen-bonded, with 2 Zr–O bonds of the slab opened; its class is unchecked against measurements", "r²SCAN+rVV10": -3.3, "rev-vdW-DF2": -2.76, "RPBE-D3": -2.66, "HSE06-D3": -4.14, "ωB97M-V": -3.66}, {"member": "Hf(OMe)4", "note": "0.8 per nm²; Hf bonded to the surface's O at 2.13 Å, hydrogen-bonded, with 1 Zr–O bond of the slab opened; counted from the monomer, though its vapour can be largely dimers; its class is unchecked against measurements", "r²SCAN+rVV10": -4.17, "rev-vdW-DF2": -3.57, "RPBE-D3": -3.27, "HSE06-D3": -4.27, "ωB97M-V": -4.3}, {"member": "HfCp2Cl2", "note": "0.8 per nm²; Hf bonded to the surface's O at 2.14 Å, hydrogen-bonded, with 4 Hf–C bonds much stretched, with 1 Zr–O bond of the slab opened; the search also met a lower product of a reaction, at -1.87 eV in r²SCAN+rVV10; its class is unchecked against measurements; its own record has a doubt", "r²SCAN+rVV10": -1.74, "rev-vdW-DF2": -1.33, "RPBE-D3": -1.29, "HSE06-D3": -2.16, "ωB97M-V": -1.92}, {"member": "HfCp2Me2", "note": "0.8 per nm²; C bonded to the surface's Zr at 2.84 Å, with 1 Zr–O bond of the slab opened; its class is unchecked against measurements", "r²SCAN+rVV10": -1.07, "rev-vdW-DF2": -0.9, "RPBE-D3": -1.08, "HSE06-D3": -1.37, "ωB97M-V": -1.12}, {"member": "Hf(OEt)4", "note": "0.6 per nm²; Hf bonded to the surface's O at 2.14 Å, hydrogen-bonded, with 1 Zr–O bond of the slab opened; counted from the monomer, though its vapour can be largely dimers; its class is unchecked against measurements", "r²SCAN+rVV10": -4.26, "rev-vdW-DF2": -3.64, "RPBE-D3": -3.38, "HSE06-D3": -4.42, "ωB97M-V": -4.46}, {"member": "Hf(MeCp)2Me(OMe)", "note": "0.8 per nm²; O bonded to the surface's Zr at 2.24 Å; its class is unchecked against measurements", "r²SCAN+rVV10": -1.63, "rev-vdW-DF2": -1.23, "RPBE-D3": -1.38, "HSE06-D3": -1.91, "ωB97M-V": -1.86}, {"member": "Hf(NMe2)4", "note": "0.8 per nm²; Hf bonded to the surface's O at 2.16 Å, hydrogen-bonded, with 1 Zr–O bond of the slab opened; its class is unchecked against measurements", "r²SCAN+rVV10": -2.99, "rev-vdW-DF2": -2.35, "RPBE-D3": -2.4, "HSE06-D3": -3.18, "ωB97M-V": -3.26}, {"member": "HfCp(NMe2)3", "note": "0.8 per nm²; Hf bonded to the surface's O at 2.09 Å, with 3 Hf–C bonds much stretched, with 1 Zr–O bond of the slab opened; the search also met a lower product of a reaction, at -1.97 eV in r²SCAN+rVV10; its class is unchecked against measurements; its own record has a doubt", "r²SCAN+rVV10": -1.81, "rev-vdW-DF2": -1.28, "RPBE-D3": -1.47, "HSE06-D3": -2.18, "ωB97M-V": -2.02}, {"member": "Hf(NEtMe)4", "note": "0.8 per nm²; Hf bonded to the surface's O at 2.14 Å, hydrogen-bonded, with 1 Zr–O bond of the slab opened; its class is unchecked against measurements", "r²SCAN+rVV10": -2.74, "rev-vdW-DF2": -2.1, "RPBE-D3": -2.22, "HSE06-D3": -3.01, "ωB97M-V": -3.06}, {"member": "Hf(OtBu)4", "note": "0.6 per nm²; Hf bonded to the surface's O at 2.17 Å, hydrogen-bonded, with 2 Zr–O bonds of the slab opened; its class is unchecked against measurements", "r²SCAN+rVV10": -2.84, "rev-vdW-DF2": -2.09, "RPBE-D3": -2.05, "HSE06-D3": -3.09, "ωB97M-V": -3.2}, {"member": "Hf(NEt2)4", "note": "0.6 per nm²; Hf bonded to the surface's O at 2.26 Å; the search also met a lower product of a reaction, at -2.09 eV in r²SCAN+rVV10; its class is unchecked against measurements", "r²SCAN+rVV10": -1.8, "rev-vdW-DF2": -1.24, "RPBE-D3": -1.48, "HSE06-D3": -2.05, "ωB97M-V": -2.04}], "agreement": {"margin": 0.05, "all methods": {"on_each_member's_sign": {"agree": 14, "disagree": 0}, "on_each_pair's_order": {"agree": 78, "disagree": 8, "too_close_to_tell": 5}}, "rev-vdW-DF2 against r²SCAN+rVV10": {"on_each_member's_sign": {"agree": 14, "disagree": 0}, "on_each_pair's_order": {"agree": 84, "disagree": 1, "too_close_to_tell": 6}, "mean_difference": 0.539, "mean_absolute_difference_as_percent_of_the_mean_size": 19.3, "mean_absolute_difference_in_changes_between_members_as_percent_of_their_mean_size": 12.4}, "RPBE-D3 against r²SCAN+rVV10": {"on_each_member's_sign": {"agree": 14, "disagree": 0}, "on_each_pair's_order": {"agree": 82, "disagree": 2, "too_close_to_tell": 7}, "mean_difference": 0.593, "mean_absolute_difference_as_percent_of_the_mean_size": 21.3, "mean_absolute_difference_in_changes_between_members_as_percent_of_their_mean_size": 29.6}, "HSE06-D3 against r²SCAN+rVV10": {"on_each_member's_sign": {"agree": 14, "disagree": 0}, "on_each_pair's_order": {"agree": 82, "disagree": 5, "too_close_to_tell": 4}, "mean_difference": -0.323, "mean_absolute_difference_as_percent_of_the_mean_size": 11.6, "mean_absolute_difference_in_changes_between_members_as_percent_of_their_mean_size": 17.9}, "ωB97M-V against r²SCAN+rVV10": {"on_each_member's_sign": {"agree": 14, "disagree": 0}, "on_each_pair's_order": {"agree": 87, "disagree": 0, "too_close_to_tell": 4}, "mean_difference": -0.226, "mean_absolute_difference_as_percent_of_the_mean_size": 8.1, "mean_absolute_difference_in_changes_between_members_as_percent_of_their_mean_size": 8.9}}}]}